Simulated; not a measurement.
{"interface": "coincidence interface of B20 CoSi(001) with O-terminated α-quartz SiO2(0001)", "series": ["Clean interfaces of B20 CoSi(001) with liners and caps", "Clean interfaces of conductors with O-terminated α-quartz SiO2(0001)"], "method": "Plane-wave PAW r²SCAN in our DFT code, at 0 K, with a smooth cutoff centred on 540 eV. The cell is a superlattice of 281 atoms and 154 Å², with no vacuum. The wire, CoSi, has its own lattice, and its partner is strained to fit. The atoms and the period were relaxed with 3×2 k-points in the plane and 0.25 eV of Gaussian smearing. The works are from single points with 5×3 k-points and 0.2 eV, extrapolated to no smearing, each with a search for lower electronic states, magnetic ones included. The superlattice's k-points are staggered along z on purpose, for which our DFT code can warn of an asymmetric mesh. A parted cell has 13 Å of vacuum and a dipole correction, and was shaken and relaxed, with the atoms at the superlattice's second interface held. No reconstruction of a bare face was searched for. r²SCAN+rVV10, PBEsol and RPBE are single points on those structures, scaled to their own volumes of CoSi.", "search": "The learned potentials PET-MAD-XS and PET-MAD proposed forms of a slab, in three independent searches. They made 176 relaxations and 240 short anneals, over translations of one crystal and over the number of CoSi formula units at the interface. DFT's low forms then had 52 anneals of 20 ps on another learned potential. The first three searches were then repeated from new seeds, and DFT's low forms had 48 more anneals, of 40 ps. The orientation and the partner's termination were chosen, and not searched. The interface was kept sharp, so mixing and reaction weren't tried. The wire's termination was chosen too, and it kept its formula, though a real interface may be richer in one of its elements. r²SCAN relaxed 66 of the forms. The lowest (on the finer mesh, where several were close), or a more symmetric one within 0.03 eV of it, was closed into the superlattice, whose second interface is as cut. That was relaxed again when shaken. Nothing there was over 0.05 eV lower.", "known_errors": "On the same structures of nine interfaces with small repeats and no magnetic metal, two of them with compound wires, VASP's r²SCAN (with rVV10 for one), on other k-points, gave works of separation within 0.05 J/m², and within 1.4%, of our DFT code's. In 12 interfaces with elemental wires that were drawn at random, and in five on SiO2, further anneals of twice the length, from another seed, found no form over 0.05 eV lower. No conductor's thickness was tested. A real liner is often amorphous, off its formula, oxidised or mixed with the wire, and a small cell has no widely spaced misfit dislocations.", "lab_check": "This sort missed its lab check, of works of adhesion. Differences between pairs were off by 1.35 J/m², or 143% of their measured size. Ours was the weakest of the one to three interfaces that we calculated for a pair. Those are at 0 K, and their bare faces can be far more reactive than real ones, while most measurements were made hot.", "doubts": ["Some of these results are doubtful; see the notes after them."], "works": {"about": "The work of adhesion parts the two materials, and leaves a perfect face of CoSi, for which any atoms come from or go to its bulk. Where the interface had moved the partner's atoms far, its face was also relaxed as cut, and the lower one counts. The work of separation leaves each face with the atoms that it had at the interface, in the nearest minimum, which needn't be their lowest. The last work parts the wire itself, and leaves its 34 nearest atoms in the cell on the partner, in the nearest minimum.", "work_of_adhesion_J_m2": {"r²SCAN": 4.32, "r²SCAN+rVV10": 4.63, "PBEsol": 4.23, "RPBE": 3.58}, "work_of_separation_J_m2": {"r²SCAN": 4.88, "r²SCAN+rVV10": 5.19, "PBEsol": 4.86, "RPBE": 4.11}, "work_of_parting_within_the_wire_J_m2": {"r²SCAN": 3.19, "r²SCAN+rVV10": 3.73, "PBEsol": 4.19, "RPBE": 2.97}, "bonds_that_the_partners_bare_face_formed_in_r²SCAN_A": {"O-O": [1.45, 1.45, 1.46, 1.61]}, "weaker_cut_by_the_works_of_separation_and_of_parting": {"within the wire": ["r²SCAN", "r²SCAN+rVV10", "PBEsol", "RPBE"]}}, "r²SCAN": {"surface_cells_of_wire_and_partner": [8, 7], "angle_between_their_shortest_lattice_vectors_deg": 0.0, "wire_strain_percent": 0, "partner_principal_strains_percent": [2.9, 1.8], "wire_thickness_A": 11.4, "partner_thickness_A": 11.0, "wire_atoms_in_a_full_layer": 32, "wire_atoms_added_at_the_interface": 2, "wires_outer_layers": [{"atoms": 34, "spacing_from_the_partners_first_layer_A": 1.99}], "pairs_across_the_interface": {"Co-O": {"shortest_A": 1.89, "within_2.3_A": {"pairs_per_nm2": 2.6, "mean_A": 2.13}}, "Co-Si": {"shortest_A": 3.05}, "Si-O": {"shortest_A": 1.63, "within_2.12_A": {"pairs_per_nm2": 9.1, "mean_A": 1.69}}, "Si-Si": {"shortest_A": 2.9}}, "layers": {"the wire's first layer": {"Co": {"atoms": 17, "bader_charge_e": -0.39, "hirshfeld_moment_muB": 0.39, "mean_size_of_those_moments_muB": 0.6, "range_of_heights_A": 1.05}, "Si": {"atoms": 17, "bader_charge_e": 1.01, "hirshfeld_moment_muB": -0.03, "range_of_heights_A": 2.08}}, "the partner's first layer": {"O": {"atoms": 7, "bader_charge_e": -1.68, "hirshfeld_moment_muB": -0.01, "range_of_heights_A": 0.64}}, "the wire's middle": {"Co": {"atoms": 21, "bader_charge_e": -0.51, "hirshfeld_moment_muB": 0.14, "mean_size_of_those_moments_muB": 0.27}, "Si": {"atoms": 17, "bader_charge_e": 0.53, "hirshfeld_moment_muB": -0.01}}, "the partner's middle": {"O": {"atoms": 28, "bader_charge_e": -1.68, "hirshfeld_moment_muB": 0.0}, "Si": {"atoms": 8, "bader_charge_e": 3.37, "hirshfeld_moment_muB": 0.0}}}, "work_functions_of_the_bare_faces_eV": {"wire": 4.62}, "sum_of_the_sizes_of_the_atoms_moments_muB": {"joined": 37.8, "parted between the materials": 48.4, "parted within the wire": 58.5}, "with_more_or_fewer_of_the_wires_atoms": {"about": "These are on the relaxations' mesh, with atoms taken from or given to bulk CoSi. The search's slabs have only about 8 Å of the wire, with a free face, and could slide and rebuild. Their silica's far side is bare and held as cut. "}}, "structure": {"about": "The superlattice's repeat, relaxed in r²SCAN, in Å. The interface is at z = 11.19, with the wire below it, and x is the wire's [100].", "cell": [[8.764, 0.0, 0.0], [-4.382, 17.529, 0.0], [0.449, 0.479, 22.386]], "atoms": ["Si 4.961 2.106 0.055", "Si 5.240 7.024 0.192", "Co 1.742 8.999 0.379", "Si 0.798 11.449 0.407", "Si 0.875 2.585 0.453", "Si -3.545 15.672 0.505", "Si 0.904 15.664 0.513", "Co 6.080 4.742 0.554", "Co 1.710 4.808 0.555", "Si 0.775 6.864 0.585", "Co 1.720 0.313 0.612", "Co 6.117 9.206 0.722", "Co 1.696 13.531 0.729", "Co 6.090 0.322 0.773", "Co -2.660 13.545 0.801", "Si -0.496 4.602 1.247", "Si 8.269 0.207 1.279", "Si -0.508 8.976 1.320", "Si 3.877 13.313 1.329", "Si 3.843 4.599 1.356", "Si 3.875 9.056 1.356", "Co -1.292 11.284 1.366", "Co 3.057 2.437 1.383", "Si -0.504 13.457 1.439", "Si 3.868 0.141 1.441", "Co -1.408 6.840 1.446", "Co 3.075 6.915 1.446", "Co 7.423 2.461 1.516", "Co 2.893 11.208 1.535", "Co 3.031 15.618 1.562", "Co -1.381 15.606 1.588", "Si 6.035 3.793 2.654", "Co 5.183 5.953 2.685", "Co 0.836 1.567 2.687", "Si 1.707 3.799 2.690", "Si 1.688 8.200 2.693", "Co 0.756 10.286 2.696", "Co 0.838 5.943 2.710", "Si 6.039 8.173 2.729", "Co 5.191 1.590 2.737", "Si -2.734 12.514 2.778", "Co 5.153 14.710 2.784", "Si -2.722 16.945 2.784", "Co 5.197 10.339 2.792", "Si 1.661 12.565 2.794", "Si 1.688 16.942 2.813", "Co 0.805 14.725 2.841", "Si -1.331 5.951 3.525", "Si 3.065 5.976 3.541", "Si -1.355 10.356 3.546", "Si 3.052 1.589 3.559", "Si 7.442 1.591 3.571", "Si 3.043 10.355 3.586", "Co -0.406 3.726 3.597", "Co 3.934 3.715 3.604", "Co -0.444 8.097 3.620", "Si 3.041 14.733 3.635", "Co 3.939 8.118 3.637", "Si -1.350 14.735 3.645", "Co -0.459 12.481 3.674", "Co 3.943 16.887 3.677", "Co 3.913 12.480 3.688", "Co -0.450 16.877 3.700", "Co 6.129 4.627 4.858", "Co 1.757 4.634 4.874", "Co 1.733 9.031 4.888", "Co 6.102 9.023 4.899", "Si 5.255 6.764 4.919", "Si 0.881 6.778 4.926", "Co 1.738 0.278 4.938", "Si 5.259 2.401 4.942", "Co -2.658 13.411 4.946", "Co 6.133 0.265 4.947", "Si 0.873 2.402 4.953", "Si 0.856 11.163 4.966", "Co 1.731 13.401 4.972", "Si 5.244 11.172 4.994", "Si -3.536 15.563 5.013", "Si 0.867 15.565 5.033", "Si -0.498 4.595 5.727", "Si 3.890 4.579 5.736", "Si -0.529 8.980 5.743", "Co -1.376 6.817 5.765", "Si 3.869 8.975 5.771", "Co 3.018 6.827 5.799", "Co 7.400 2.456 5.807", "Si -0.508 13.370 5.810", "Si 3.865 13.355 5.825", "Si 8.246 0.212 5.827", "Co 3.016 2.431 5.835", "Si 3.859 0.218 5.840", "Co -1.380 11.224 5.851", "Co 2.969 11.222 5.855", "Co -1.390 15.641 5.863", "Co 2.995 15.617 5.880", "Co 5.209 5.903 7.060", "Co 0.839 5.903 7.063", "Co 0.815 10.239 7.068", "Co 5.205 1.521 7.071", "Si 6.063 8.143 7.098", "Co 0.775 1.539 7.105", "Co 5.165 10.283 7.115", "Si 1.698 3.740 7.120", "Si 1.699 8.125 7.137", "Co 0.824 14.689 7.140", "Co 5.154 14.711 7.150", "Si 6.097 3.727 7.171", "Si -2.726 12.539 7.198", "Si -2.718 16.930 7.225", "Si 1.675 16.956 7.294", "Si 1.649 12.485 7.356", "Si -1.368 14.676 7.866", "Si -1.290 5.988 7.918", "Co 3.951 3.741 7.918", "Si 3.058 5.945 7.927", "Co -0.444 8.087 7.933", "Si 2.996 10.287 7.935", "Si 2.962 14.659 7.951", "Co -0.410 3.772 7.952", "Si 7.402 1.536 7.998", "Co 3.907 12.473 8.014", "Co -0.539 12.590 8.034", "Si -1.240 10.421 8.035", "Co 3.909 8.069 8.044", "Si 3.160 1.598 8.070", "Co 3.892 16.903 8.104", "Co -0.452 16.859 8.188", "Co 6.148 9.048 9.172", "Co 6.186 4.716 9.199", "Co 1.693 0.376 9.233", "Co 1.725 4.650 9.256", "Si 5.320 6.794 9.324", "Co -2.744 13.371 9.339", "Co 1.774 8.912 9.387", "Co 1.696 15.961 9.402", "Si 0.844 6.801 9.417", "Co 0.688 11.103 9.448", "Si 5.245 11.117 9.449", "Si 0.799 2.449 9.511", "Co 5.482 0.835 9.588", "Co 1.910 13.333 9.595", "Si -2.656 15.697 9.719", "Co 3.974 15.017 9.827", "Co 7.219 2.667 9.867", "Co -0.477 14.748 9.874", "Si 4.055 4.673 9.921", "Co 2.938 11.078 9.977", "Si -0.491 9.116 9.987", "Co 3.093 2.521 10.103", "Co -1.304 6.990 10.126", "Si 4.026 9.032 10.144", "Si -0.481 4.729 10.164", "Si 3.169 17.502 10.212", "Co 2.999 6.680 10.218", "Si -0.842 12.555 10.381", "Si -0.851 17.679 10.475", "Si 4.067 12.932 10.575", "Si 1.689 14.753 11.266", "Si 5.692 2.111 11.382", "Si 1.591 10.010 11.407", "Si 1.922 5.104 11.409", "O 4.044 8.068 11.573", "O 3.815 17.677 11.733", "O 0.230 4.949 11.884", "O 0.174 14.998 11.956", "O -1.202 12.158 11.956", "O 7.145 6.795 11.983", "O 4.260 2.718 11.997", "O -1.112 17.204 12.059", "O 4.289 12.766 12.205", "O 0.133 9.943 12.215", "O 2.545 14.712 12.663", "O 2.495 9.731 12.764", "O 2.545 4.507 12.786", "O 6.524 1.868 12.789", "Si -0.675 5.968 12.930", "Si -0.465 16.071 13.023", "Si -0.555 11.163 13.055", "Si 3.615 8.611 13.070", "Si 7.875 0.996 13.087", "Si 3.653 3.461 13.326", "Si 3.656 13.738 13.328", "O 0.353 1.929 13.559", "O 0.462 6.827 13.686", "O 4.857 9.286 13.808", "O 0.534 12.012 13.891", "O 0.640 16.803 13.925", "O 4.798 14.671 13.941", "O 7.356 4.979 13.971", "O 3.008 7.416 13.971", "O -1.452 15.246 13.989", "O -1.581 10.439 14.040", "O 4.793 4.267 14.095", "O 2.913 2.352 14.216", "O 3.146 17.526 14.308", "O 2.996 12.825 14.474", "Si 1.634 7.064 14.766", "Si 1.424 2.038 14.783", "Si 6.033 9.657 14.836", "Si -2.665 14.648 14.875", "Si 6.140 4.555 14.942", "Si 1.776 17.076 15.037", "Si 1.622 12.235 15.065", "O -2.392 13.148 15.441", "O 1.472 0.616 15.517", "O 6.563 8.294 15.533", "O 1.861 5.735 15.636", "O 1.213 8.294 15.720", "O 6.543 3.210 15.726", "O 1.977 10.827 15.754", "O 1.057 3.220 15.821", "O 2.090 15.709 15.827", "O 5.836 5.767 15.963", "O 5.515 10.674 15.978", "O 5.649 0.723 16.028", "O 1.040 13.290 16.150", "O -2.959 15.571 16.152", "Si 5.885 12.119 16.605", "Si 1.483 9.584 16.644", "Si 6.113 7.202 16.646", "Si 1.436 4.553 16.655", "Si -3.012 17.076 16.714", "Si 6.014 2.108 16.791", "Si 1.478 14.666 16.897", "O 4.532 12.628 17.322", "O 4.735 7.690 17.335", "O 0.103 9.995 17.372", "O 0.108 4.957 17.480", "O 4.358 17.232 17.516", "O 4.709 2.688 17.533", "O 0.168 15.326 17.554", "O -1.703 17.266 17.635", "O 2.700 4.362 17.637", "O -1.677 11.946 17.685", "O 2.632 9.268 17.724", "O 7.288 7.055 17.749", "O 7.206 1.853 17.842", "O 2.617 14.343 17.998", "Si 3.824 8.452 18.426", "Si -0.634 10.958 18.432", "Si -0.669 16.362 18.479", "Si 3.788 3.568 18.528", "Si -0.531 5.998 18.540", "Si 3.783 13.366 18.545", "Si 8.171 0.788 18.584", "O 0.346 17.436 19.129", "O 0.704 1.546 19.131", "O 4.733 9.517 19.233", "O 0.460 11.843 19.237", "O 0.655 6.787 19.282", "O 4.746 4.627 19.324", "O 4.903 14.188 19.343", "O 3.208 7.391 19.457", "O -1.435 10.004 19.464", "O -1.504 15.438 19.497", "O 3.052 12.265 19.504", "O 3.049 2.630 19.582", "O 7.300 5.191 19.593", "O 2.913 17.576 19.724", "Si 5.923 9.866 20.240", "Si 1.779 1.910 20.289", "Si 1.665 12.050 20.290", "Si 1.935 6.838 20.293", "Si -2.712 14.770 20.303", "Si 1.408 17.558 20.334", "Si 5.902 5.007 20.362", "O 5.599 11.293 20.960", "O 2.257 5.487 21.055", "O 2.320 0.680 21.152", "O -2.026 13.551 21.185", "O 5.605 1.396 21.216", "O 0.958 2.953 21.240", "O 1.158 16.252 21.252", "O 5.339 15.816 21.296", "O 5.630 6.295 21.336", "O 6.083 8.739 21.401", "O 1.351 13.187 21.415", "O 1.503 8.000 21.426", "O 1.635 10.843 21.438", "O 6.093 3.860 21.544", "Si -2.283 12.115 22.076"]}, "notes_on_the_results": {"doubts": ["The searches didn't all end on one form, so a lower one may have been missed.", "Every layer of the partner has left its own lattice, by 0.24 Å or more, so the values are for that distorted crystal.", "The bare, oxygen-rich face pairs its oxygens in ways that differ from case to case, and the lowest wasn't searched for, so its works may be high.", "The superlattice has an electronic state 2.21 eV below the one in which it was relaxed. The works take that state, with no new relaxation.", "For the superlattice our DFT code warned of changed_order (in r²SCAN+rVV10), lost_moment (in PBEsol and RPBE) and unconfirmed_state (in r²SCAN+rVV10).", "For the parted cell our DFT code warned of changed_order (in r²SCAN, r²SCAN+rVV10, PBEsol and RPBE), lost_moment (in r²SCAN, r²SCAN+rVV10, PBEsol and RPBE), unconfirmed_state (in r²SCAN+rVV10) and unfinished_search (in r²SCAN and RPBE).", "For the cell that is parted in the wire our DFT code warned of changed_order (in RPBE), lost_moment (in r²SCAN, r²SCAN+rVV10, PBEsol and RPBE) and unconfirmed_state (in r²SCAN and r²SCAN+rVV10).", "For the parted cell with a perfect face our DFT code warned of changed_order (in PBEsol), lost_moment (in PBEsol and RPBE) and unconfirmed_state (in r²SCAN and r²SCAN+rVV10)."]}, "run_times": ["search for the interface's forms with the learned potentials PET-MAD-XS and PET-MAD, 6 runs (247 atoms): 1,378 to 4,317 s each on 16 vCPUs (AMD EPYC, Intel Xeon).", "r²SCAN relaxation of a bulk crystal, in our DFT code, 2 runs (8 to 9 atoms): 10 to 24 s each on 8 vCPUs (AMD EPYC).", "r²SCAN relaxation, in our DFT code, 61 runs (245 to 281 atoms): 11 to 127 s each on one H200.", "r²SCAN relaxation, in our DFT code, 16 runs (249 to 281 atoms): 23 to 151 s each on one H100.", "anneals by molecular dynamics, and relaxations with a learned potential, and not DFT, 19 runs (247 to 257 atoms): 389 to 1,010 s each on one shared H100.", "r²SCAN single point, in our DFT code, 7 runs (249 to 281 atoms): 17 to 1,245 s each on one H200.", "search for the second interface's translation with the learned potential PET-MAD (281 atoms): 443 s on 8 vCPUs (Intel Xeon).", "r²SCAN single point, in our DFT code, 4 runs (279 to 281 atoms): 414 to 880 s each on one H100.", "r²SCAN+rVV10 relaxation of a bulk crystal, in our DFT code (8 atoms): 37 s on 8 vCPUs (AMD EPYC).", "r²SCAN+rVV10 single point, in our DFT code, 5 runs (279 to 281 atoms): 419 to 813 s each on one H200.", "PBEsol relaxation of a bulk crystal, in our DFT code (8 atoms): 26 s on 8 vCPUs (AMD EPYC).", "PBEsol single point, in our DFT code, 5 runs (279 to 281 atoms): 85 to 335 s each on one H200.", "RPBE relaxation of a bulk crystal, in our DFT code (8 atoms): 24 s on 8 vCPUs (AMD EPYC).", "RPBE single point, in our DFT code (281 atoms): 189 s on one H100.", "RPBE single point, in our DFT code, 4 runs (279 to 281 atoms): 378 to 689 s each on one H200."]}